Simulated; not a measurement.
{"material": "Fm-3m VH₂(111) on P-3m1 Mg₃Nb₆O₁₁(0001)", "family": "metals on semiconductors and insulators", "design": {"substrate": "Mg3Nb6O11", "film": "VH2", "fit": 1}, "method": "One abrupt interface between two stoichiometric slabs in vacuum, at 0 K, with the film strained to the substrate. Indices are on the axes of each space group's standard setting. Each crystal was relaxed beforehand in r²SCAN+rVV10 in VASP. The learned potential PET-MAD ranked its faces and endings, and with D3 chose the arrangement, and but for magnetic metals and some other magnets set the film's thinning and inner displacements and each slab's far face, which DFT holds as they are. r²SCAN+rVV10 in our DFT code (PAW, 480 eV, dipole correction) relaxed up to 6 Å on each side of the interface, and the same atoms of each slab alone, for up to three pairs of endings. The values are those of the pair with the highest work of separation less the cost of its two cuts, which is the potential's less what the bare slabs gain in DFT. Band edges are those of the unstrained bulk crystals in HSE06, plus any spin–orbit shift from r²SCAN in VASP, lined up by the atoms' potentials in each slab's middle, and followed to the interface along any field there.", "check_against_measurements": {"summary": "The barriers were compared with published measurements on 249 pairs, whatever face was measured and with a pair's two barriers related by its measured gap, and were 0.45 eV off for electrons and 0.53 for holes (root mean square), with the largest misses on wide gaps. Their differences between two substrates under one metal beat predicting none, though for electrons only narrowly without the gaps of over 5 eV, but those between two metals on one substrate didn't: they were 0.44 eV off against 0.38, though 70% of those measured at 0.2 eV or more had the right sign. The works were compared with those of 62 pairs, mostly from liquid drops on ceramics or glass and then raised by 28% (the median by which the solid metals' calculated surface energies exceed their liquids' measured surface tensions), and were 0.76 J/m² too high on average, most of all on nitrides, SiC and diamond, and their differences were worse than predicting none (1.04 against 0.54 J/m²). The dipole is unchecked. Where two metals' barriers were calculated to differ by 0.65 eV or more, the measured difference was typically a third of that, so a ranking of metals is the calculation's, and may not hold in real contacts. The 25 electron barriers that were calculated at 0.6 eV or less, with 1.5 eV or more for holes, were 0.5 eV too low on average. About a fifth of the library was added after this comparison: most of its magnets, ordered alloys and semimetals, every crystal of over 24 atoms, and those with Pr, Nd or a noble gas. Eleven electron barriers with those metals, seven of them Cr's, were then 0.77 eV off, or 0.43 without Cr on BN, which was 2.2 eV too low. Three more were stopped unfinished.", "properties": {"electron barrier": {"bar": "missed, with an error in a change of substrate of 0.63 eV, against a bar of 0.40 and 1.31 for predicting no change", "least_change_taken_as_resolved": "0.65 eV"}, "hole barrier": {"bar": "missed, with an error in a change of substrate of 0.80 eV, against a bar of 0.40 and 1.71 for predicting no change", "least_change_taken_as_resolved": "0.8 eV"}}, "failed": {"a barrier's change between two metals on one substrate": "an error of 0.44 eV, against a bar of 0.40 and 0.38 for predicting no change", "work of separation": "an error in a change of 1.04 J/m², against a bar of 0.45 and 0.54 for predicting no change"}}, "known_limit": "Against measurements of liquid metals on crystals with a gap, this method's works of separation did worse than predicting no change. They are those of ideal, clean faces, and can be many times the measured ones, above all on diamond, SiC and nitrides.", "warnings": ["VH₂ is taken to have no magnetic order, and so has no spin here, whether or not r²SCAN would give it a moment.", "Nothing tests how far the two crystals would react in time, or whether this interface could be grown. Other faces, endings or oxygen contents can give very different values."], "caution": "Some of these results are doubtful; see the notes after them.", "substrate": {"formula": "Mg3Nb6O11", "space_group": "P-3m1", "lattice_lengths_A": [6.031, 6.031, 7.445], "face": "(0001)", "cells_in_the_ending": 2, "outer_planes_before_relaxing": "Mg, Mg₂ at 0.6 Å, O₈ at 1.3 Å, Nb₆ at 2.6 Å", "on_the_relaxed_bare_face": "each element's outermost atom lies at a depth of 0.0 Å for Mg, 1.2 Å for O and 2.5 Å for Nb", "hse06_gap_eV": 1.18, "r2scan_rvv10_gap_without_spin_orbit_coupling_eV": 0.48, "spin_orbit_coupling_included": true, "bare_ionisation_energy_eV": 3.73, "bare_electron_affinity_eV": 2.55}, "film": {"formula": "VH2", "space_group": "Fm-3m", "lattice_lengths_A": [4.182, 4.182, 4.182], "face": "(111)", "cells_in_the_ending": 1, "outer_planes_before_relaxing": "H, V at 0.6 Å, H at 1.2 Å, H at 2.4 Å", "on_the_relaxed_bare_face": "each element's outermost atom lies at a depth of 0.0 Å for H and 0.8 Å for V", "note": "The lattice lengths are the unstrained crystal's, and the bare levels the strained film's.", "bare_work_function_eV": 4.49}, "fit": "8 cells of VH₂(111) on 2 of Mg₃Nb₆O₁₁(0001), with [10-1] along [2-1-10], in 63.0 Å² and 216 atoms; the film is strained by +2.0% and +2.0% in the plane and −1.1% along its normal", "values": {"electron_barrier_eV": 0.77, "hole_barrier_eV": 0.41, "work_of_separation_J_per_m2": 1.19, "shortest_distance_across_A": 2.01, "interface_dipole_eV": 1.17}, "standard_errors": {}, "definitions": {"electron_barrier_eV": "The substrate's conduction edge less the Fermi level.", "hole_barrier_eV": "The Fermi level less the substrate's valence edge.", "work_of_separation_J_per_m2": "The energy to part the interface into two relaxed slabs, with the film still strained.", "shortest_distance_across_A": "The shortest distance between an atom of the substrate and one of the film.", "interface_dipole_eV": "How far joining raises the film's levels against the substrate's, from where a common vacuum level puts them."}, "search": ["the learned potential PET-MAD, with D3's dispersion, relaxed 32 placings, and has a work of separation of 1.27 J/m² for this one", "Mg₃Nb₆O₁₁(0001) is made neutral by a partly filled outer plane, and ends, before relaxing and in 2 cells of its face, in Mg, Mg₂ at 0.6 Å, O₈ at 1.3 Å, Nb₆ at 2.6 Å", "VH₂ ends, before relaxing and in one cell of its face, in H, V at 0.6 Å, H at 1.2 Å, H at 2.4 Å"], "other_endings": [], "bonding": "shortest distance across 2.01 Å (H–Mg, the film's atom first); contacts within 1.17 times their covalent radii and 0.7 Å of both atoms' shortest: H–Mg 1.6 per nm² at 2.01 Å, V–Mg 4.8 per nm² at 2.87–2.88 Å", "structure": {"cell_A": [[-3.016, 5.223, 0.0], [-9.047, -5.223, 0.0], [0.0, 0.0, 46.08]], "symbols": "Mg Mg Mg O O O O O O O O Nb Nb Nb Nb Nb Nb O O O O O O Nb Nb Nb Nb Nb Nb O O O O O O O O Mg Mg Mg Mg Mg Mg O O O O O O O O Nb Nb Nb Nb Nb Nb O O O O O O Nb Nb Nb Nb Nb Nb O O O O O O O O Mg Mg Mg Mg Mg Mg O O O O O O O O Nb Nb Nb Nb Nb Nb O O O O O O Nb Nb Nb Nb Nb Nb O O O O O O O O Mg Mg Mg H V H H V H H V H H V H H V H H V H H V H H V H H V H H V H H V H H V H H V H H V H H V H H V H H V H H V H H V H H V H H V H H V H H V H H V H H V H H V H H V H H V H H V H H V H H V H H V H", "substrate_atoms": 120, "positions_from_the_learned_potential_A": [[-12.02, 0.02, 6.94], [-2.99, -1.72, 7.9], [-9.07, -1.75, 7.81], [-6.02, 1.68, 8.3], [-4.37, 4.44, 8.15], [-4.57, -0.83, 8.3], [-9.04, -3.62, 8.19], [-7.51, -0.85, 8.32], [-10.67, -0.8, 8.2], [-2.99, 1.76, 8.5], [-6.05, -3.49, 8.49], [-3.01, 3.61, 9.55], [-4.63, 0.81, 9.48], [-1.4, 0.81, 9.55], [-6.03, -1.61, 9.48], [-7.64, -4.41, 9.56], [-7.42, 0.81, 9.47], [-10.53, -2.6, 10.66], [-4.54, 2.63, 10.66], [-3.01, -0.02, 10.66], [-4.52, -2.61, 10.67], [-7.56, -2.61, 10.67], [-9.05, -0.01, 10.67], [-6.03, 1.6, 11.81], [-4.41, 4.42, 11.82], [-4.64, -0.81, 11.81], [-9.04, -3.61, 11.82], [-7.42, -0.8, 11.81], [-10.67, -0.8, 11.82], [-6.03, 3.48, 13.0], [-9.05, -1.74, 13.0], [-3.02, 3.59, 13.11], [-4.62, 0.82, 13.11], [-1.41, 0.82, 13.11], [-6.03, -1.63, 13.11], [-10.65, 0.82, 13.11], [-7.44, 0.82, 13.11], [-3.02, 1.74, 13.83], [-6.03, -3.48, 13.83], [0.0, 0.0, 14.4], [-6.03, 0.0, 14.4], [-6.03, 3.48, 14.96], [-9.05, -1.74, 14.96], [-6.03, 1.63, 15.68], [-4.43, 4.41, 15.68], [-4.62, -0.82, 15.68], [-9.05, -3.59, 15.68], [-7.44, -0.82, 15.68], [-10.65, -0.82, 15.68], [-3.02, 1.74, 15.79], [-6.03, -3.48, 15.79], [-3.02, 3.61, 16.98], [-4.63, 0.81, 16.98], [-1.4, 0.81, 16.98], [-6.03, -1.61, 16.98], [-10.66, 0.81, 16.98], [-7.43, 0.81, 16.98], [-1.51, 2.61, 18.12], [-4.52, 2.61, 18.12], [-3.02, -0.0, 18.12], [-4.52, -2.61, 18.12], [-7.54, -2.61, 18.12], [-9.05, -0.0, 18.12], [-6.03, 1.61, 19.26], [-1.4, -0.81, 19.26], [-4.63, -0.81, 19.26], [-9.05, -3.61, 19.26], [-7.43, -0.81, 19.26], [-10.66, -0.81, 19.26], [-6.03, 3.48, 20.45], [-9.05, -1.74, 20.45], [-3.02, 3.59, 20.56], [-4.62, 0.82, 20.56], [-1.41, 0.82, 20.56], [-6.03, -1.63, 20.56], [-10.65, 0.82, 20.56], [-7.44, 0.82, 20.56], [-3.02, 1.74, 21.27], [-6.03, -3.48, 21.27], [0.0, 0.0, 21.84], [-6.03, 0.0, 21.84], [-6.03, 3.48, 22.41], [-9.05, -1.74, 22.41], [-6.03, 1.63, 23.13], [-4.43, 4.41, 23.13], [-4.62, -0.82, 23.13], [-9.05, -3.59, 23.13], [-7.44, -0.82, 23.13], [-10.65, -0.82, 23.13], [-3.02, 1.74, 23.23], [-6.03, -3.48, 23.23], [-3.01, 3.62, 24.44], [-4.63, 0.81, 24.41], [-1.39, 0.81, 24.44], [-6.04, -1.61, 24.41], [-7.66, -4.42, 24.44], [-7.43, 0.8, 24.41], [-10.55, -2.6, 25.56], [-4.53, 2.62, 25.54], [-3.02, -0.0, 25.54], [-4.53, -2.62, 25.54], [-7.54, -2.61, 25.55], [-9.06, -0.0, 25.55], [-6.03, 1.63, 26.67], [-1.39, -0.8, 26.8], [-4.62, -0.81, 26.67], [-9.05, -3.61, 26.81], [-7.45, -0.82, 26.68], [-10.67, -0.81, 26.81], [-3.04, -1.76, 27.76], [-9.02, -1.73, 27.8], [-3.02, 3.5, 27.93], [-4.64, 0.8, 27.97], [-1.49, 0.85, 27.93], [-6.03, -1.62, 27.97], [-7.54, -4.35, 27.91], [-7.43, 0.81, 27.97], [-3.06, 1.71, 28.66], [-9.0, 1.76, 28.65], [-6.04, -0.01, 29.2], [-3.01, -0.01, 39.14], [-1.5, 0.86, 38.4], [-3.01, 1.73, 37.92], [-1.51, 0.87, 36.66], [-3.02, 1.74, 36.09], [-3.01, -0.0, 35.53], [-3.01, 1.74, 34.28], [-3.01, -0.0, 33.72], [-1.51, 0.87, 33.11], [-3.01, -0.02, 31.9], [-1.5, 0.86, 31.34], [-3.03, 1.73, 30.62], [-7.53, 2.6, 39.14], [-6.03, 3.47, 38.4], [-4.52, -0.88, 37.92], [-6.03, 3.48, 36.66], [-4.52, -0.87, 36.09], [-7.54, 2.61, 35.53], [-4.52, -0.87, 34.29], [-7.53, 2.62, 33.73], [-6.03, 3.48, 33.11], [-7.53, 2.61, 31.92], [-6.03, 3.47, 31.33], [-4.58, -0.85, 30.61], [-4.52, 2.6, 39.14], [-3.01, 3.47, 38.4], [-4.52, 4.34, 37.92], [-3.01, 3.48, 36.66], [-4.52, 4.35, 36.09], [-4.52, 2.61, 35.53], [-4.52, 4.35, 34.28], [-4.52, 2.62, 33.72], [-3.02, 3.48, 33.12], [-4.53, 2.62, 31.9], [-3.02, 3.49, 31.35], [-4.53, 4.34, 30.63], [-6.03, -0.01, 39.14], [-4.52, 0.86, 38.4], [-6.02, 1.73, 37.92], [-4.52, 0.87, 36.66], [-6.03, 1.74, 36.09], [-6.03, -0.0, 35.53], [-6.02, 1.74, 34.29], [-6.03, -0.0, 33.74], [-4.52, 0.87, 33.17], [-6.03, -0.01, 31.96], [-4.52, 0.87, 31.41], [-6.03, 1.68, 30.61], [-7.53, -2.62, 39.14], [-6.03, -1.75, 38.4], [-7.53, -0.88, 37.92], [-6.03, -1.74, 36.66], [-7.54, -0.87, 36.09], [-7.54, -2.61, 35.53], [-7.55, -0.88, 34.28], [-7.55, -2.61, 33.72], [-6.03, -1.74, 33.18], [-7.55, -2.62, 31.9], [-6.03, -1.76, 31.41], [-7.48, -0.84, 30.61], [-3.01, 5.21, 39.14], [-10.55, 0.86, 38.4], [-9.04, -3.49, 37.92], [-10.55, 0.87, 36.66], [-9.05, -3.48, 36.09], [-12.06, -0.0, 35.53], [-9.05, -3.49, 34.28], [-3.02, 5.22, 33.71], [-10.55, 0.87, 33.12], [-3.01, 5.22, 31.88], [-10.56, 0.86, 31.35], [-9.04, -3.49, 30.63], [-9.04, -0.01, 39.14], [-7.53, 0.86, 38.4], [-9.04, 1.73, 37.92], [-7.54, 0.87, 36.66], [-9.05, 1.74, 36.09], [-9.05, -0.0, 35.53], [-9.05, 1.74, 34.28], [-9.06, -0.01, 33.72], [-7.54, 0.87, 33.18], [-9.05, -0.01, 31.9], [-7.54, 0.87, 31.41], [-9.03, 1.74, 30.63], [-1.5, 2.6, 39.14], [-9.04, -1.75, 38.4], [-10.55, -0.88, 37.92], [-9.05, -1.74, 36.66], [-10.55, -0.87, 36.09], [-10.55, -2.61, 35.53], [-10.56, -0.88, 34.28], [-10.55, -2.61, 33.7], [-9.05, -1.74, 33.1], [-10.54, -2.61, 31.88], [-9.05, -1.75, 31.31], [-10.56, -0.87, 30.63]], "relaxed_positions_A": [[-12.02, 0.02, 6.94], [-2.99, -1.72, 7.9], [-9.07, -1.75, 7.81], [-6.02, 1.68, 8.3], [-4.37, 4.44, 8.15], [-4.57, -0.83, 8.3], [-9.04, -3.62, 8.19], [-7.51, -0.85, 8.32], [-10.67, -0.8, 8.2], [-2.99, 1.76, 8.5], [-6.05, -3.49, 8.49], [-3.01, 3.61, 9.55], [-4.63, 0.81, 9.48], [-1.4, 0.81, 9.55], [-6.03, -1.61, 9.48], [-7.64, -4.41, 9.56], [-7.42, 0.81, 9.47], [-10.53, -2.6, 10.66], [-4.54, 2.63, 10.66], [-3.01, -0.02, 10.66], [-4.52, -2.61, 10.67], [-7.56, -2.61, 10.67], [-9.05, -0.01, 10.67], [-6.03, 1.6, 11.81], [-4.41, 4.42, 11.82], [-4.64, -0.81, 11.81], [-9.04, -3.61, 11.82], [-7.42, -0.8, 11.81], [-10.67, -0.8, 11.82], [-6.03, 3.48, 13.0], [-9.05, -1.74, 13.0], [-3.02, 3.59, 13.11], [-4.62, 0.82, 13.11], [-1.41, 0.82, 13.11], [-6.03, -1.63, 13.11], [-10.65, 0.82, 13.11], [-7.44, 0.82, 13.11], [-3.02, 1.74, 13.83], [-6.03, -3.48, 13.83], [0.0, 0.0, 14.4], [-6.03, 0.0, 14.4], [-6.03, 3.48, 14.96], [-9.05, -1.74, 14.96], [-6.03, 1.63, 15.68], [-4.43, 4.41, 15.68], [-4.62, -0.82, 15.68], [-9.05, -3.59, 15.68], [-7.44, -0.82, 15.68], [-10.65, -0.82, 15.68], [-3.02, 1.74, 15.79], [-6.03, -3.48, 15.79], [-3.02, 3.61, 16.98], [-4.63, 0.81, 16.98], [-1.4, 0.81, 16.98], [-6.03, -1.61, 16.98], [-10.66, 0.81, 16.98], [-7.43, 0.81, 16.98], [-1.51, 2.61, 18.12], [-4.52, 2.61, 18.12], [-3.02, 0.0, 18.12], [-4.52, -2.61, 18.12], [-7.54, -2.61, 18.12], [-9.05, 0.0, 18.12], [-6.03, 1.61, 19.26], [-1.4, -0.81, 19.26], [-4.63, -0.81, 19.26], [-9.05, -3.61, 19.26], [-7.43, -0.81, 19.26], [-10.66, -0.81, 19.26], [-6.03, 3.48, 20.45], [-9.05, -1.74, 20.45], [-3.02, 3.59, 20.56], [-4.62, 0.82, 20.56], [-1.41, 0.82, 20.56], [-6.03, -1.63, 20.56], [-10.65, 0.82, 20.56], [-7.44, 0.82, 20.56], [-3.02, 1.74, 21.27], [-6.03, -3.48, 21.27], [0.0, 0.0, 21.84], [-6.03, 0.0, 21.84], [-6.03, 3.48, 22.41], [-9.05, -1.74, 22.41], [-6.03, 1.63, 23.13], [-4.43, 4.41, 23.13], [-4.62, -0.82, 23.13], [-9.05, -3.59, 23.13], [-7.44, -0.82, 23.13], [-10.65, -0.82, 23.13], [-3.02, 1.74, 23.23], [-6.03, -3.48, 23.23], [-3.01, 3.61, 24.44], [-4.62, 0.81, 24.41], [-1.39, 0.81, 24.44], [-6.04, -1.62, 24.42], [-7.65, -4.42, 24.43], [-7.44, 0.8, 24.42], [-10.56, -2.61, 25.54], [-4.54, 2.6, 25.54], [-3.03, -0.01, 25.54], [-4.54, -2.62, 25.55], [-7.54, -2.61, 25.54], [-9.05, -0.0, 25.54], [-6.04, 1.63, 26.68], [-1.42, -0.82, 26.79], [-4.62, -0.82, 26.68], [-9.06, -3.62, 26.77], [-7.47, -0.83, 26.68], [-10.68, -0.82, 26.77], [-3.05, -1.76, 27.75], [-9.06, -1.75, 27.75], [-3.04, 3.5, 27.91], [-4.65, 0.79, 28.0], [-1.51, 0.84, 27.91], [-6.04, -1.62, 28.0], [-7.56, -4.37, 27.89], [-7.44, 0.8, 28.0], [-3.05, 1.72, 28.62], [-9.04, 1.75, 28.61], [-6.05, -0.01, 29.19], [-3.03, -0.02, 39.15], [-1.52, 0.85, 38.41], [-3.03, 1.72, 37.93], [-1.53, 0.86, 36.67], [-3.03, 1.73, 36.09], [-3.03, -0.01, 35.53], [-3.02, 1.74, 34.28], [-3.03, -0.01, 33.71], [-1.52, 0.86, 33.15], [-3.01, -0.0, 31.9], [-1.5, 0.86, 31.41], [-3.02, 1.73, 30.63], [-7.55, 2.59, 39.15], [-6.04, 3.46, 38.41], [-4.54, -0.89, 37.93], [-6.05, 3.47, 36.67], [-4.54, -0.88, 36.09], [-7.56, 2.6, 35.53], [-4.53, -0.88, 34.29], [-7.55, 2.6, 33.72], [-6.05, 3.47, 33.14], [-7.53, 2.61, 31.91], [-6.02, 3.48, 31.39], [-4.56, -0.86, 30.64], [-4.54, 2.59, 39.15], [-3.03, 3.46, 38.41], [-4.54, 4.33, 37.93], [-3.03, 3.47, 36.67], [-4.54, 4.34, 36.09], [-4.54, 2.6, 35.53], [-4.53, 4.35, 34.28], [-4.54, 2.6, 33.71], [-3.02, 3.47, 33.15], [-4.52, 2.61, 31.9], [-3.02, 3.49, 31.41], [-4.51, 4.36, 30.63], [-6.04, -0.02, 39.15], [-4.54, 0.85, 38.41], [-6.04, 1.72, 37.93], [-4.54, 0.86, 36.67], [-6.05, 1.73, 36.09], [-6.05, -0.01, 35.53], [-6.04, 1.74, 34.29], [-6.04, -0.01, 33.75], [-4.54, 0.86, 33.19], [-6.04, -0.01, 31.97], [-4.52, 0.87, 31.45], [-6.03, 1.7, 30.64], [-7.55, -2.63, 39.15], [-6.04, -1.76, 38.41], [-7.55, -0.89, 37.93], [-6.05, -1.75, 36.67], [-7.56, -0.88, 36.09], [-7.56, -2.62, 35.53], [-7.56, -0.88, 34.29], [-7.55, -2.62, 33.71], [-6.05, -1.74, 33.19], [-7.56, -2.62, 31.9], [-6.03, -1.77, 31.46], [-7.51, -0.86, 30.64], [-3.03, 5.2, 39.15], [-10.57, 0.85, 38.41], [-9.06, -3.5, 37.93], [-10.57, 0.86, 36.67], [-9.06, -3.49, 36.09], [-12.08, -0.01, 35.53], [-9.06, -3.49, 34.28], [-3.03, 5.21, 33.71], [-10.56, 0.86, 33.15], [-3.02, 5.22, 31.9], [-10.57, 0.86, 31.41], [-9.06, -3.51, 30.62], [-9.06, -0.02, 39.15], [-7.55, 0.85, 38.41], [-9.06, 1.72, 37.93], [-7.56, 0.86, 36.67], [-9.06, 1.73, 36.09], [-9.06, -0.01, 35.53], [-9.06, 1.73, 34.29], [-9.06, -0.01, 33.71], [-7.55, 0.86, 33.19], [-9.06, -0.01, 31.9], [-7.56, 0.88, 31.46], [-9.05, 1.74, 30.63], [-1.52, 2.59, 39.15], [-9.06, -1.76, 38.41], [-10.57, -0.89, 37.93], [-9.06, -1.75, 36.67], [-10.57, -0.88, 36.09], [-10.57, -2.62, 35.53], [-10.57, -0.88, 34.28], [-10.56, -2.62, 33.7], [-9.05, -1.75, 33.13], [-10.57, -2.62, 31.89], [-9.07, -1.76, 31.38], [-10.58, -0.87, 30.62]], "largest_force_eV_per_A": 0.02}, "notes_on_the_results": {"warnings": ["Alone, the slab of Mg₃Nb₆O₁₁ has states deep in its gap, as a face that isn't fully reconstructed does. Its bare levels, the dipole and the work may therefore be far from a real surface's, and so may the line-up where the crystals hardly bond."]}, "run_times": ["structure search with the learned potential PET-MAD and D3 (216 atoms): 366 s on 16 vCPUs (AMD EPYC).", "r²SCAN+rVV10 potentials and edges of a bulk crystal in our DFT code (20 atoms): 6 s on 16 vCPUs (AMD EPYC).", "HSE06 band edges of a bulk crystal in our DFT code (20 atoms): 12 s on 16 vCPUs (AMD EPYC).", "r²SCAN+rVV10 relaxation of a slab in our DFT code, 3 runs (96 to 216 atoms): 79 to 1,457 s each on 16 vCPUs (AMD EPYC, Intel Xeon).", "r²SCAN+rVV10 single point of a slab in our DFT code (216 atoms): 417 s on 60 vCPUs (Intel Xeon).", "r²SCAN+rVV10 single point of a slab in our DFT code, 2 runs (96 to 120 atoms): 90 to 398 s each on 16 vCPUs (AMD EPYC, Intel Xeon)."]}